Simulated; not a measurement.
{"material": "Pnma Ca₂SiO₄(010) on Cmc2₁ Bi₂SiO₅(100)", "family": "junctions of semiconductors and insulators", "design": {"substrate": "Bi2SiO5", "film": "Ca2SiO4", "fit": 1}, "method": "One abrupt interface between two stoichiometric slabs in vacuum, at 0 K, with the film strained to the substrate. Indices are on the axes of each space group's standard setting. Each crystal was relaxed beforehand in r²SCAN+rVV10 in VASP. The learned potential PET-MAD ranked its faces and endings, and with D3 chose the arrangement, and but for magnetic metals and some other magnets set the film's thinning and inner displacements and each slab's far face, which DFT holds as they are. r²SCAN+rVV10 in our DFT code (PAW, 480 eV, dipole correction) relaxed up to 6 Å on each side of the interface, and the same atoms of each slab alone, for up to three pairs of endings. The values are those of the pair with the highest work of separation less the cost of its two cuts, which is the potential's less what the bare slabs gain in DFT. Band edges are those of the unstrained bulk crystals in HSE06, plus any spin–orbit shift, lined up by the atoms' potentials in each slab's middle, and followed to the interface along any field there. The spin–orbit shifts of Bi₂SiO₅ are HSE06's own, on that build. They're how far the whole zone's edges move, against the mean potential, when the coupling is turned on.", "check_against_measurements": {"summary": "The valence offsets were compared with published measurements on 103 pairs, whatever face was measured, and the conduction offsets on 40, many of them derived from measured gaps. They were 0.91 and 0.93 eV off (root mean square). Half of the valence offsets were within 0.38 eV, but 19 missed by over 1 eV, and the worst by 3.9 eV. Sorted afterwards, those with a face that is said to be made neutral by a partly filled plane, or with a warning of a field, did no better than predicting no change, and those with a gap of over 6 eV were about 1.2 eV off. The work and the dipole are unchecked. About a fifth of the library was added after this comparison: most of its magnets, ordered alloys and semimetals, every crystal of over 24 atoms, and those with Pr, Nd or a noble gas.", "properties": {"valence offset": {"bar": "missed, with a mean error in a change of 0.92 eV, against a bar of 0.35 and 1.76 for predicting no change", "least_change_taken_as_resolved": "0.95 eV"}, "conduction offset": {"bar": "missed, with a mean error in a change of 0.70 eV, against a bar of 0.35 and 1.42 for predicting no change", "least_change_taken_as_resolved": "0.95 eV"}}}, "known_limit": "Our DFT code often warns that a k-mesh, which is shifted off Γ, lacks the crystal's symmetry. For 107 bulk crystals with that warning, the HSE06 gaps were within 0.1 eV of VASP's. Its effect on the slabs is untested.", "warnings": ["Only those faces of Ca₂SiO₄ that have small cells were tried, so it may have one of lower energy.", "Nothing tests how far the two crystals would react in time, or whether this interface could be grown. Other faces, endings or oxygen contents can give very different values."], "caution": "Some of these results are doubtful; see the notes after them.", "substrate": {"formula": "Bi2SiO5", "space_group": "Cmc2_1", "lattice_lengths_A": [15.134, 5.467, 5.31], "face": "(100)", "cells_in_the_ending": 1, "outer_planes_before_relaxing": "O₂, Bi₂ at 1.3 Å, O₂ at 2.4 Å (the cut goes through a plane of O₄, and leaves it partly filled, with O₂)", "on_the_relaxed_bare_face": "each element's outermost atom lies at a depth of 0.0 Å for O, 1.0 Å for Bi and 3.5 Å for Si", "hse06_gap_eV": 3.65, "r2scan_rvv10_gap_without_spin_orbit_coupling_eV": 3.26, "spin_orbit_coupling_included": true, "bare_ionisation_energy_eV": null, "bare_electron_affinity_eV": null}, "film": {"formula": "Ca2SiO4", "space_group": "Pnma", "lattice_lengths_A": [11.174, 6.745, 5.072], "face": "(010)", "cells_in_the_ending": 1, "outer_planes_before_relaxing": "Ca, O₂ at 0.4 Å, Ca₂Si₂O₄ at 1.7 Å (the cut goes through a plane of Ca₂, and leaves it partly filled, with Ca)", "on_the_relaxed_bare_face": "each element's outermost atom lies at a depth of 0.0 Å for Ca, 0.0 Å for O and 1.3 Å for Si", "note": "The lattice lengths are the unstrained crystal's, and the bare levels the strained film's.", "hse06_gap_eV": 5.93, "r2scan_rvv10_gap_without_spin_orbit_coupling_eV": 4.7, "spin_orbit_coupling_included": false, "bare_ionisation_energy_eV": 6.43, "bare_electron_affinity_eV": 0.5}, "fit": "1 cell of Ca₂SiO₄(010) on 2 of Bi₂SiO₅(100), with [001] along [001], in 58.1 Å² and 180 atoms; the film is strained by +4.7% and −2.1% in the plane and −1.0% along its normal", "values": {"valence_offset_eV": -0.21, "conduction_offset_eV": 2.07, "work_of_separation_J_per_m2": null, "shortest_distance_across_A": 2.12, "interface_dipole_eV": null, "alignment": "straddling (type I), with the lower conduction edge in Bi₂SiO₅ and the higher valence edge in Bi₂SiO₅"}, "standard_errors": {}, "definitions": {"valence_offset_eV": "The film's valence edge less the substrate's.", "conduction_offset_eV": "The film's conduction edge less the substrate's.", "work_of_separation_J_per_m2": "The energy to part the interface into two relaxed slabs, with the film still strained.", "shortest_distance_across_A": "The shortest distance between an atom of the substrate and one of the film.", "interface_dipole_eV": "How far joining raises the film's levels against the substrate's, from where a common vacuum level puts them."}, "search": ["Bi₂SiO₅ ends, before relaxing and in one cell of its face, in O₂, Bi₂ at 1.3 Å, O₂ at 2.4 Å (the cut goes through a plane of O₄, and leaves it partly filled, with O₂)", "Ca₂SiO₄ ends, before relaxing and in one cell of its face, in Ca, O₂ at 0.4 Å, Ca₂Si₂O₄ at 1.7 Å (the cut goes through a plane of Ca₂, and leaves it partly filled, with Ca)"], "other_endings": [], "bonding": "shortest distance across 2.12 Å (O–Bi, the film's atom first); contacts within 1.17 times their covalent radii and 0.7 Å of both atoms' shortest: O–Bi 3.4 per nm² at 2.12–2.13 Å, Ca–O 6.9 per nm² at 2.34–2.46 Å", "structure": {"cell_A": [[5.31, 0.0, 0.0], [0.0, 10.934, 0.0], [0.0, 0.0, 57.6]], "symbols": "O O Bi Bi O O Si Si O O O O Bi Bi O O O O Bi Bi O O Si Si O O O O Bi Bi O O O O Bi Bi O O Si Si O O O O Bi Bi O O O O Bi Bi O O Si Si O O O O Bi Bi O O O O Bi Bi O O Si Si O O O O Bi Bi O O O O Bi Bi O O Si Si O O O O Bi Bi O O Ca O O Ca Ca Si Si O O O O O O Ca Ca O O Ca Ca Si Si O O O O O O Ca Ca O O Ca Ca Si Si O O O O O O Ca Ca O O Ca Ca Si Si O O O O O O Ca Ca O O Ca Ca Si Si O O O O O O Ca Ca O O Ca Ca Si Si O O O O O O Ca", "substrate_atoms": 96, "positions_from_the_learned_potential_A": [[1.68, 4.93, 7.19], [4.33, 0.54, 7.19], [5.23, 4.47, 8.18], [2.58, 1.0, 8.18], [3.15, 4.85, 9.62], [0.5, 0.62, 9.62], [0.27, 1.76, 10.74], [2.92, 3.71, 10.74], [4.14, 2.57, 10.52], [1.48, 2.9, 10.52], [0.34, 1.19, 12.24], [2.99, 4.29, 12.24], [2.68, 1.21, 13.26], [0.02, 4.26, 13.26], [4.11, 0.05, 14.54], [1.45, 5.41, 14.54], [1.45, 2.68, 14.55], [4.11, 2.79, 14.55], [0.02, 1.52, 15.83], [2.68, 3.94, 15.83], [3.05, 1.78, 16.94], [0.39, 3.68, 16.94], [0.28, 4.49, 18.33], [2.94, 0.98, 18.33], [4.18, 5.34, 18.33], [1.52, 0.13, 18.33], [0.39, 3.68, 19.72], [3.05, 1.78, 19.72], [2.68, 3.94, 20.82], [0.02, 1.52, 20.82], [4.11, 2.79, 22.11], [1.45, 2.68, 22.11], [1.45, 5.41, 22.12], [4.11, 0.05, 22.12], [0.02, 4.26, 23.4], [2.68, 1.21, 23.4], [2.99, 4.41, 24.28], [0.4, 0.96, 24.41], [0.29, 1.71, 25.82], [2.93, 3.71, 25.72], [4.2, 2.63, 25.79], [1.54, 2.83, 25.82], [0.39, 0.92, 27.19], [3.1, 4.73, 26.95], [2.84, 1.16, 28.18], [0.04, 4.51, 27.55], [4.17, 0.59, 29.87], [1.61, 3.46, 28.9], [1.68, 10.39, 7.19], [4.33, 6.01, 7.19], [5.23, 9.94, 8.18], [2.58, 6.46, 8.18], [3.15, 10.32, 9.62], [0.5, 6.09, 9.62], [0.27, 7.23, 10.74], [2.92, 9.18, 10.74], [4.14, 8.04, 10.52], [1.48, 8.37, 10.52], [0.34, 6.65, 12.24], [2.99, 9.76, 12.24], [2.68, 6.68, 13.26], [0.02, 9.72, 13.26], [4.11, 5.52, 14.54], [1.45, 10.88, 14.54], [1.45, 8.15, 14.55], [4.11, 8.25, 14.55], [0.02, 6.99, 15.83], [2.68, 9.41, 15.83], [3.05, 7.25, 16.94], [0.39, 9.15, 16.94], [0.28, 9.95, 18.33], [2.94, 6.45, 18.33], [4.18, 10.8, 18.33], [1.52, 5.6, 18.33], [0.39, 9.15, 19.72], [3.05, 7.25, 19.72], [2.68, 9.41, 20.82], [0.02, 6.99, 20.82], [4.11, 8.25, 22.11], [1.45, 8.15, 22.11], [1.45, 10.88, 22.12], [4.11, 5.52, 22.12], [0.02, 9.72, 23.4], [2.68, 6.68, 23.4], [3.13, 10.11, 24.69], [0.43, 6.35, 24.82], [0.34, 7.35, 26.1], [2.99, 9.25, 26.06], [4.25, 8.19, 26.04], [1.59, 8.41, 25.97], [0.41, 6.62, 27.56], [2.99, 10.05, 27.47], [2.55, 5.18, 29.56], [0.2, 10.05, 29.16], [4.48, 4.38, 29.55], [1.55, 0.6, 29.67], [2.91, 8.12, 50.41], [3.18, 10.45, 49.94], [4.18, 6.12, 50.38], [2.83, 4.48, 49.06], [5.28, 10.13, 48.66], [5.02, 6.59, 49.07], [2.89, 0.86, 48.98], [3.53, 2.34, 49.29], [4.38, 8.09, 48.8], [1.36, 6.71, 49.18], [1.3, 0.99, 48.75], [4.42, 5.68, 47.82], [3.76, 0.45, 47.59], [5.24, 2.29, 47.57], [2.72, 7.47, 47.28], [1.2, 9.29, 46.97], [1.68, 4.03, 47.05], [2.68, 10.74, 45.7], [5.3, 5.17, 45.67], [0.44, 8.61, 45.68], [2.28, 3.22, 45.74], [1.52, 1.76, 45.76], [1.14, 7.1, 45.66], [4.12, 8.53, 45.7], [3.91, 3.16, 45.72], [1.61, 3.93, 44.4], [1.1, 9.39, 44.4], [2.68, 7.6, 44.04], [0.03, 2.14, 44.04], [3.76, 0.35, 43.68], [4.26, 5.81, 43.68], [2.63, 4.52, 42.37], [0.07, 9.99, 42.37], [4.95, 6.54, 42.37], [3.07, 1.07, 42.37], [3.79, 2.57, 42.37], [4.23, 8.03, 42.37], [1.28, 6.6, 42.37], [1.43, 1.14, 42.37], [4.26, 5.81, 41.05], [3.76, 0.35, 41.06], [0.03, 2.14, 40.7], [2.68, 7.6, 40.7], [1.1, 9.39, 40.34], [1.61, 3.92, 40.35], [2.73, 10.68, 39.03], [5.29, 5.22, 39.03], [0.42, 8.67, 39.03], [2.29, 3.2, 39.03], [1.58, 1.7, 39.03], [1.13, 7.17, 39.03], [4.09, 8.6, 39.03], [3.93, 3.14, 39.03], [1.61, 3.93, 37.72], [1.1, 9.39, 37.72], [2.68, 7.6, 37.36], [0.03, 2.14, 37.36], [3.76, 0.35, 37.0], [4.26, 5.81, 37.0], [2.68, 4.52, 35.78], [0.07, 9.97, 35.68], [4.92, 6.57, 35.7], [3.1, 1.07, 35.68], [3.84, 2.56, 35.67], [4.2, 8.05, 35.69], [1.24, 6.62, 35.67], [1.46, 1.13, 35.71], [4.2, 5.81, 34.43], [3.74, 0.34, 34.35], [0.11, 1.98, 33.99], [2.65, 7.63, 33.89], [1.11, 9.46, 33.64], [1.69, 3.83, 33.86], [2.67, 10.66, 32.17], [0.12, 5.18, 32.71], [0.29, 8.69, 32.43], [2.49, 3.25, 32.55], [1.72, 1.85, 32.24], [0.89, 7.19, 32.4], [3.99, 8.79, 32.49], [4.11, 3.16, 32.46], [1.97, 4.37, 31.43], [0.83, 9.52, 31.11], [0.27, 2.39, 30.48]], "relaxed_positions_A": [[1.68, 4.93, 7.19], [4.33, 0.54, 7.19], [5.23, 4.47, 8.18], [2.58, 1.0, 8.18], [3.15, 4.85, 9.62], [0.5, 0.62, 9.62], [0.27, 1.76, 10.74], [2.92, 3.71, 10.74], [4.14, 2.57, 10.52], [1.48, 2.9, 10.52], [0.34, 1.19, 12.24], [2.99, 4.29, 12.24], [2.68, 1.21, 13.26], [0.02, 4.26, 13.26], [4.11, 0.05, 14.54], [1.45, 5.41, 14.54], [1.45, 2.68, 14.55], [4.11, 2.79, 14.55], [0.02, 1.52, 15.83], [2.68, 3.94, 15.83], [3.05, 1.78, 16.94], [0.39, 3.68, 16.94], [0.28, 4.49, 18.33], [2.94, 0.98, 18.33], [4.18, 5.34, 18.33], [1.52, 0.13, 18.33], [0.39, 3.68, 19.72], [3.05, 1.78, 19.72], [2.68, 3.94, 20.82], [0.02, 1.52, 20.82], [4.11, 2.79, 22.11], [1.45, 2.68, 22.11], [1.45, 5.41, 22.12], [4.11, 0.05, 22.12], [0.02, 4.26, 23.4], [2.68, 1.21, 23.4], [2.96, 4.41, 24.26], [0.39, 0.94, 24.42], [0.27, 1.71, 25.81], [2.91, 3.72, 25.7], [4.19, 2.64, 25.74], [1.53, 2.82, 25.8], [0.31, 0.96, 27.21], [3.08, 4.72, 26.94], [2.9, 1.17, 28.18], [0.03, 4.49, 27.54], [4.19, 0.58, 29.86], [1.61, 3.49, 28.87], [1.68, 10.39, 7.19], [4.33, 6.01, 7.19], [5.23, 9.94, 8.18], [2.58, 6.46, 8.18], [3.15, 10.32, 9.62], [0.5, 6.09, 9.62], [0.27, 7.23, 10.74], [2.92, 9.18, 10.74], [4.14, 8.04, 10.52], [1.48, 8.37, 10.52], [0.34, 6.65, 12.24], [2.99, 9.76, 12.24], [2.68, 6.68, 13.26], [0.02, 9.72, 13.26], [4.11, 5.52, 14.54], [1.45, 10.88, 14.54], [1.45, 8.15, 14.55], [4.11, 8.25, 14.55], [0.02, 6.99, 15.83], [2.68, 9.41, 15.83], [3.05, 7.25, 16.94], [0.39, 9.15, 16.94], [0.28, 9.95, 18.33], [2.94, 6.45, 18.33], [4.18, 10.8, 18.33], [1.52, 5.6, 18.33], [0.39, 9.15, 19.72], [3.05, 7.25, 19.72], [2.68, 9.41, 20.82], [0.02, 6.99, 20.82], [4.11, 8.25, 22.11], [1.45, 8.15, 22.11], [1.45, 10.88, 22.12], [4.11, 5.52, 22.12], [0.02, 9.72, 23.4], [2.68, 6.68, 23.4], [3.11, 10.09, 24.66], [0.39, 6.35, 24.8], [0.34, 7.34, 26.09], [2.98, 9.25, 26.05], [4.27, 8.22, 26.05], [1.6, 8.36, 25.97], [0.4, 6.59, 27.55], [2.95, 10.07, 27.45], [2.56, 5.2, 29.54], [0.24, 10.07, 29.12], [4.48, 4.38, 29.53], [1.57, 0.63, 29.65], [2.93, 8.12, 50.38], [3.19, 10.46, 49.92], [4.19, 6.12, 50.36], [2.84, 4.48, 49.04], [5.29, 10.14, 48.64], [5.04, 6.59, 49.05], [2.91, 0.86, 48.95], [3.55, 2.35, 49.27], [4.4, 8.09, 48.78], [1.37, 6.71, 49.16], [1.31, 0.99, 48.73], [4.44, 5.69, 47.8], [3.78, 0.45, 47.57], [5.26, 2.29, 47.55], [2.73, 7.48, 47.26], [1.21, 9.3, 46.95], [1.69, 4.03, 47.03], [2.69, 10.74, 45.67], [5.32, 5.18, 45.65], [0.46, 8.61, 45.66], [2.29, 3.22, 45.72], [1.53, 1.76, 45.74], [1.16, 7.11, 45.63], [4.14, 8.54, 45.68], [3.93, 3.17, 45.7], [1.62, 3.93, 44.38], [1.12, 9.4, 44.37], [2.7, 7.61, 44.02], [0.04, 2.14, 44.02], [3.77, 0.35, 43.66], [4.27, 5.82, 43.66], [2.65, 4.53, 42.35], [0.09, 10.0, 42.35], [4.96, 6.54, 42.35], [3.09, 1.08, 42.35], [3.8, 2.57, 42.35], [4.25, 8.04, 42.35], [1.29, 6.6, 42.35], [1.45, 1.14, 42.35], [4.28, 5.82, 41.03], [3.77, 0.35, 41.03], [0.04, 2.14, 40.68], [2.7, 7.61, 40.68], [1.12, 9.4, 40.32], [1.62, 3.93, 40.32], [2.74, 10.69, 39.01], [5.31, 5.22, 39.01], [0.43, 8.67, 39.01], [2.31, 3.2, 39.01], [1.59, 1.71, 39.01], [1.15, 7.17, 39.01], [4.1, 8.6, 39.01], [3.95, 3.14, 39.01], [1.62, 3.93, 37.7], [1.12, 9.4, 37.7], [2.7, 7.61, 37.34], [0.04, 2.14, 37.34], [3.77, 0.35, 36.98], [4.27, 5.82, 36.98], [2.7, 4.52, 35.77], [0.08, 9.97, 35.67], [4.93, 6.58, 35.68], [3.11, 1.08, 35.65], [3.86, 2.56, 35.64], [4.21, 8.06, 35.66], [1.25, 6.62, 35.64], [1.48, 1.14, 35.68], [4.21, 5.82, 34.4], [3.76, 0.34, 34.33], [0.13, 1.96, 33.97], [2.67, 7.63, 33.87], [1.13, 9.46, 33.61], [1.71, 3.82, 33.84], [2.69, 10.66, 32.15], [0.15, 5.18, 32.7], [0.31, 8.69, 32.39], [2.51, 3.25, 32.53], [1.73, 1.85, 32.22], [0.92, 7.18, 32.37], [4.01, 8.78, 32.44], [4.13, 3.16, 32.44], [1.97, 4.36, 31.41], [0.87, 9.51, 31.07], [0.29, 2.4, 30.47]], "largest_force_eV_per_A": 0.047}, "notes_on_the_results": {"warnings": ["Bi₂SiO₅'s bare levels, and so the dipole, are those of its partly filled plane, and may be far from a real surface's. So may the line-up, where the crystals hardly bond.", "Ca₂SiO₄'s bare levels, and so the dipole, are those of its partly filled plane, and may be far from a real surface's. So may the line-up, where the crystals hardly bond.", "The joined cell has rearranged, moving an atom of O in Bi₂SiO₅ by 2.1 Å, and another search could end elsewhere.", "The comparison with measurements had no search of the whole zone, and took every spin–orbit shift from r²SCAN, so it doesn't test how the edges of Bi₂SiO₅ are found here."], "why_null": "Values of bare_ionisation_energy_eV, bare_electron_affinity_eV, work_of_separation_J_per_m2 and interface_dipole_eV that aren't known to be sound are left out."}, "run_times": ["structure search with the learned potential PET-MAD and D3 (180 atoms): 545 s on 16 vCPUs (AMD EPYC).", "r²SCAN+rVV10 potentials and edges of a bulk crystal in our DFT code, 2 runs (16 to 28 atoms): 6 to 15 s each on 16 vCPUs (AMD EPYC).", "HSE06 band edges of a bulk crystal in our DFT code (16 atoms): 21 s on 16 vCPUs (AMD EPYC).", "HSE06 band edges of a bulk crystal in our DFT code (28 atoms): 21 s on 60 vCPUs (AMD EPYC).", "r²SCAN+rVV10 relaxation of a slab in our DFT code, 3 runs (84 to 180 atoms): 104 to 556 s each on 16 vCPUs (Intel Xeon).", "r²SCAN+rVV10 single point of a slab in our DFT code, 3 runs (84 to 180 atoms): 49 to 204 s each on 16 vCPUs (Intel Xeon).", "HSE06 band edges of Bi₂SiO₅, at listed points and over the zone, in our DFT code (16 atoms): 19 s on 16 vCPUs (AMD EPYC).", "HSE06 band edges of Bi₂SiO₅ over the zone, without and with spin–orbit coupling, each started from r²SCAN, in our DFT code (16 atoms): 125 s on 16 vCPUs (Intel Xeon).", "HSE06 band edges of Ca₂SiO₄, at listed points and over the zone, in our DFT code (28 atoms): 24 s on 16 vCPUs (Intel Xeon)."]}